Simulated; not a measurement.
{"formula": "Hf4NbGa3", "space_group": "I4/mcm", "property": "plasma frequency and Fermi velocity", "method": {"name": "r²SCAN", "program": "The DFT code and BoltzTraP2 26.3.1", "known_error": "In our tests on 28 metals, its plasma frequencies missed the measured ones by 13% in the median and were mostly too high, most of all in the magnets Fe and FeSn, at 1.7 and 2.6 times the measured."}, "notes": ["BoltzTraP2 interpolated the bands from 1170 irreducible k-points. The sums over the Fermi surface are at 300 K, without spin–orbit coupling. The plasma frequency is Drude's, unscreened. All electrons are taken to have one mean free path λ, which isn't calculated. Correlations that make electrons heavier are left out.", "These are the figures of the magnetic order that is given, and can change much with that order."], "caution": "The crystal's structure or ground state is in some doubt; see the notes after the results.", "values": {"plasma_frequency_eV": 2.54, "rms_fermi_velocity_1e5_m_per_s": 2.53, "resistivity_times_mean_free_path_1e-16_ohm_m2": 22.1, "lowest_plasma_frequency_eV": 2.22, "highest_plasma_frequency_eV": 3.08, "resistivity_times_mean_free_path_along_best_axis_1e-16_ohm_m2": 16.8, "resistivity_times_mean_free_path_along_worst_axis_1e-16_ohm_m2": 26.2, "spin_polarisation_of_current_percent": 8}, "structure": {"cell": {"a": 10.624, "c": 5.296}, "sites": [["Hf", "16k", 0.079, 0.2202, 0], ["Nb", "4b", 0, 0.5, 0.25], ["Ga", "4a", 0, 0, 0.25], ["Ga", "8h", 0.1611, 0.6611, 0]], "relaxed_in": "r²SCAN", "starting_structure": "a guess, made by putting other elements into another crystal's structure, and relaxing or resizing it with learned potentials"}, "ground_state": {"method": "r²SCAN", "program": "dft", "energy_above_hull_meV_per_atom": 25, "magnetic_order": "ferrimagnetic", "kind_of_order_is_decided_in_this_method": false}, "notes_on_the_results": {"notes": ["The plasma frequency is 2.22 eV in the ab plane and 3.08 along c, with a root mean square of 2.54.", "The resistivity times λ is 26.2 × 10⁻¹⁶ Ω m² in the ab plane and 16.8 along c, with a harmonic mean of 22.1.", "The mean plasma frequency is 1.87 eV for the majority spin and 1.72 eV for the minority spin, which add in squares. In these sums the two spins have 0.24 and 0.48 states per eV and atom, with root-mean-square velocities of 3.21 and 2.11 × 10⁵ m/s. With one relaxation time, the current's spin polarisation is 8%, in favour of the majority spin.", "The remaining notes are on the crystal's structure and ground state.", "The magnetic order is undecided, since the lowest states are too close to rank with confidence. DFT often gives a metal weak moments that the real one lacks, so this one's may not be real."]}, "run_times": {"this_property": ["r²SCAN single point with band energies, 10 runs (16 atoms, 320 k-points, spin-polarised): from 48 s (bands at 42 k-points) to 3.8 min (bands at 320 k-points) on 16 vCPUs, summing to 19 min.", "BoltzTraP2, band interpolation and Boltzmann transport, 5 runs (16 atoms): from 5 s (17 bands, 42 irreducible k-points) to 23 s (18 bands, 1,170 irreducible k-points) on 4 vCPUs (AMD EPYC), summing to 49 s.", "Together these used 5.2 vCPU-hours."]}}